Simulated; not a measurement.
{"material": "C2/c Y₂GeO₅(20-1) on F-43m AlAs(110)", "family": "junctions of semiconductors and insulators", "design": {"substrate": "AlAs", "film": "Y2GeO5", "fit": 1}, "method": "One abrupt interface between two stoichiometric slabs in vacuum, at 0 K, with the film strained to the substrate. Indices are on the axes of each space group's standard setting. Each crystal was relaxed beforehand in r²SCAN+rVV10 in VASP. The learned potential PET-MAD ranked its faces and endings, and with D3 chose the arrangement, and but for magnetic metals and some other magnets set the film's thinning and inner displacements and each slab's far face, which DFT holds as they are. r²SCAN+rVV10 in our DFT code (PAW, 480 eV, dipole correction) relaxed up to 6 Å on each side of the interface, and the same atoms of each slab alone, for up to three pairs of endings. The values are those of the pair with the highest work of separation less the cost of its two cuts, which is the potential's less what the bare slabs gain in DFT. Band edges are those of the unstrained bulk crystals in HSE06, plus any spin–orbit shift from r²SCAN in VASP, lined up by the atoms' potentials in each slab's middle, and followed to the interface along any field there.", "check_against_measurements": {"summary": "The valence offsets were compared with published measurements on 103 pairs, whatever face was measured, and the conduction offsets on 40, many of them derived from measured gaps. They were 0.91 and 0.93 eV off (root mean square). Half of the valence offsets were within 0.38 eV, but 19 missed by over 1 eV, and the worst by 3.9 eV. Sorted afterwards, those with a face that is said to be made neutral by a partly filled plane, or with a warning of a field, did no better than predicting no change, and those with a gap of over 6 eV were about 1.2 eV off. The work and the dipole are unchecked. About a fifth of the library was added after this comparison: most of its magnets, ordered alloys and semimetals, every crystal of over 24 atoms, and those with Pr, Nd or a noble gas.", "properties": {"valence offset": {"bar": "missed, with a mean error in a change of 0.92 eV, against a bar of 0.35 and 1.76 for predicting no change", "least_change_taken_as_resolved": "0.95 eV"}, "conduction offset": {"bar": "missed, with a mean error in a change of 0.70 eV, against a bar of 0.35 and 1.42 for predicting no change", "least_change_taken_as_resolved": "0.95 eV"}}}, "known_limit": "Our DFT code often warns that a k-mesh, which is shifted off Γ, lacks the crystal's symmetry. For 107 bulk crystals with that warning, the HSE06 gaps were within 0.1 eV of VASP's. Its effect on the slabs is untested.", "warnings": ["Only those faces of Y₂GeO₅ that have small cells were tried, so it may have one of lower energy.", "Nothing tests how far the two crystals would react in time, or whether this interface could be grown. Other faces, endings or oxygen contents can give very different values."], "caution": "Some of these results are doubtful; see the notes after them.", "substrate": {"formula": "AlAs", "space_group": "F-43m", "lattice_lengths_A": [5.667, 5.667, 5.667], "face": "(110)", "cells_in_the_ending": 1, "outer_planes_before_relaxing": "AlAs, AlAs at 2.0 Å", "on_the_relaxed_bare_face": "each element's outermost atom lies at a depth of 0.0 Å for As and 0.7 Å for Al", "hse06_gap_eV": 1.98, "r2scan_rvv10_gap_without_spin_orbit_coupling_eV": 1.76, "spin_orbit_coupling_included": true, "bare_ionisation_energy_eV": 5.74, "bare_electron_affinity_eV": 3.76}, "film": {"formula": "Y2GeO5", "space_group": "C2/c", "lattice_lengths_A": [14.874, 6.804, 10.409], "face": "(20-1)", "cells_in_the_ending": 1, "outer_planes_before_relaxing": "O, YO at 1.2 Å, YGeO at 1.5 Å, O₂ at 1.8 Å", "on_the_relaxed_bare_face": "each element's outermost atom lies at a depth of 0.0 Å for O, 1.1 Å for Y and 1.1 Å for Ge", "note": "The lattice lengths are the unstrained crystal's, and the bare levels the strained film's.", "hse06_gap_eV": 5.86, "r2scan_rvv10_gap_without_spin_orbit_coupling_eV": 4.73, "spin_orbit_coupling_included": true, "bare_ionisation_energy_eV": 7.48, "bare_electron_affinity_eV": 1.62}, "fit": "3 cells of Y₂GeO₅(20-1) on 8 of AlAs(110), with [1-12] along [1-1-1], in 181.7 Å² and 384 atoms; the film is strained by +2.3% and −3.8% in the plane and +0.8% along its normal", "values": {"valence_offset_eV": -2.8, "conduction_offset_eV": 1.08, "work_of_separation_J_per_m2": 1.12, "shortest_distance_across_A": 1.72, "interface_dipole_eV": -1.06, "alignment": "straddling (type I), with the lower conduction edge in AlAs and the higher valence edge in AlAs"}, "standard_errors": {}, "definitions": {"valence_offset_eV": "The film's valence edge less the substrate's.", "conduction_offset_eV": "The film's conduction edge less the substrate's.", "work_of_separation_J_per_m2": "The energy to part the interface into two relaxed slabs, with the film still strained.", "shortest_distance_across_A": "The shortest distance between an atom of the substrate and one of the film.", "interface_dipole_eV": "How far joining raises the film's levels against the substrate's, from where a common vacuum level puts them."}, "search": ["the learned potential PET-MAD, with D3's dispersion, relaxed 32 placings, and has a work of separation of 1.12 J/m² for this one", "AlAs ends, before relaxing and in one cell of its face, in AlAs, AlAs at 2.0 Å", "Y₂GeO₅ ends, before relaxing and in one cell of its face, in O, YO at 1.2 Å, YGeO at 1.5 Å, O₂ at 1.8 Å"], "other_endings": [], "bonding": "shortest distance across 1.72 Å (O–Al, the film's atom first); contacts within 1.17 times their covalent radii and 0.7 Å of both atoms' shortest: O–Al 3.3 per nm² at 1.72–1.86 Å, Ge–As 0.6 per nm² at 2.41 Å, Y–As 5.0 per nm² at 2.91–3.52 Å, Y–Al 1.1 per nm² at 3.55–3.63 Å", "structure": {"cell_A": [[8.015, 5.667, 0.0], [-8.015, 17.002, 0.0], [0.0, 0.0, 50.4]], "symbols": "Al As Al As Al As Al As Al As Al As Al As Al As Al As Al As Al As Al As Al As Al As Al As Al As Al As Al As Al As Al As Al As Al As Al As Al As Al As Al As Al As Al As Al As Al As Al As Al As Al As Al As Al As Al As Al As Al As Al As Al As Al As Al As Al As Al As Al As Al As Al As Al As Al As Al As Al As Al As Al As Al As Al As Al As Al As Al As Al As Al As Al As Al As Al As Al As Al As Al As Al As Al As Al As Al As Al As Al As O O Y O Y Ge O O O O Ge Y O Y O O O O Y O Y Ge O O O O Ge Y O Y O O O O Y O Y Ge O O O O Ge Y O Y O O O O Y O Y Ge O O O O Ge Y O Y O O O O Y O Y Ge O O O O Ge Y O Y O O O O Y O Y Ge O O O O Ge Y O Y O O O O Y O Y Ge O O O O Ge Y O Y O O O O Y O Y Ge O O O O Ge Y O Y O O O O Y O Y Ge O O O O Ge Y O Y O O O O Y O Y Ge O O O O Ge Y O Y O O O O Y O Y Ge O O O O Ge Y O Y O O O O Y O Y Ge O O O O Ge Y O Y O O O O Y O Y Ge O O O O Ge Y O Y O O O O Y O Y Ge O O O O Ge Y O Y O O O O Y O Y Ge O O O O Ge Y O Y O O", "substrate_atoms": 144, "positions_from_the_learned_potential_A": [[-4.01, 10.91, 8.12], [-2.01, 15.41, 7.44], [-2.0, 14.18, 9.56], [-4.01, 12.76, 9.67], [-4.01, 11.32, 11.67], [-2.0, 15.56, 11.63], [-2.0, 14.17, 13.66], [-4.01, 12.75, 13.66], [-4.01, 11.33, 15.66], [-2.0, 15.58, 15.66], [-2.0, 14.17, 17.66], [-4.01, 12.75, 17.66], [-4.07, 11.32, 19.67], [-2.03, 15.55, 19.68], [-2.12, 14.02, 21.61], [-4.07, 12.57, 21.78], [-3.65, 11.09, 23.76], [-2.48, 15.21, 23.71], [-4.01, 16.57, 8.12], [-2.01, 21.08, 7.44], [-2.0, 19.85, 9.56], [-4.01, 18.43, 9.67], [-4.01, 16.99, 11.67], [-2.0, 21.22, 11.63], [-2.0, 19.84, 13.66], [-4.01, 18.42, 13.66], [-4.01, 17.0, 15.66], [-2.0, 21.25, 15.66], [-2.0, 19.84, 17.66], [-4.01, 18.42, 17.66], [-4.05, 16.94, 19.63], [-1.99, 21.2, 19.68], [-1.97, 19.85, 21.76], [-4.04, 18.49, 21.53], [-4.26, 16.64, 22.97], [5.8, 4.19, 23.71], [-0.0, 22.24, 8.12], [2.0, 4.08, 7.44], [2.0, 2.85, 9.56], [-0.0, 1.43, 9.67], [0.0, 22.65, 11.67], [2.0, 4.22, 11.63], [2.0, 2.83, 13.66], [0.0, 1.42, 13.66], [0.0, 0.0, 15.66], [2.0, 4.25, 15.66], [2.0, 2.83, 17.66], [0.0, 1.42, 17.66], [0.0, 22.62, 19.66], [2.03, 4.25, 19.61], [1.95, 2.85, 21.6], [-0.03, 1.43, 21.58], [7.53, 5.87, 23.66], [2.05, 4.37, 23.42], [-0.0, 5.24, 8.12], [2.0, 9.75, 7.44], [2.0, 8.52, 9.56], [-0.0, 7.09, 9.67], [0.0, 5.65, 11.67], [2.0, 9.89, 11.63], [2.0, 8.5, 13.66], [0.0, 7.08, 13.66], [-0.0, 5.67, 15.66], [2.0, 9.92, 15.66], [2.0, 8.5, 17.66], [0.0, 7.08, 17.66], [0.08, 5.7, 19.62], [2.01, 9.98, 19.67], [2.11, 8.71, 21.77], [0.1, 7.3, 21.48], [0.05, 5.43, 22.91], [2.24, 9.95, 23.93], [-0.0, 10.91, 8.12], [2.0, 15.41, 7.44], [2.0, 14.18, 9.56], [-0.0, 12.76, 9.67], [0.0, 11.32, 11.67], [2.0, 15.56, 11.63], [2.0, 14.17, 13.66], [-0.0, 12.75, 13.66], [-0.0, 11.33, 15.66], [2.0, 15.58, 15.66], [2.0, 14.17, 17.66], [0.0, 12.75, 17.66], [0.01, 11.38, 19.69], [1.97, 15.56, 19.67], [2.09, 14.2, 21.71], [0.03, 12.8, 21.71], [0.2, 11.22, 23.58], [2.19, 15.36, 23.84], [-0.0, 16.57, 8.12], [-6.01, 15.41, 7.44], [-6.01, 14.18, 9.56], [-0.0, 18.43, 9.67], [0.0, 16.99, 11.67], [-6.01, 15.56, 11.63], [-6.01, 14.17, 13.66], [0.0, 18.42, 13.66], [-0.0, 17.0, 15.66], [-6.01, 15.58, 15.66], [-6.01, 14.17, 17.66], [0.0, 18.42, 17.66], [-0.03, 17.01, 19.76], [-6.04, 15.46, 19.8], [-6.16, 13.89, 21.82], [-0.14, 18.15, 21.97], [-0.16, 16.12, 23.84], [-6.44, 15.74, 23.56], [4.0, 5.24, 8.12], [6.01, 9.75, 7.44], [6.01, 8.52, 9.56], [4.01, 7.09, 9.67], [4.01, 5.65, 11.67], [6.01, 9.89, 11.63], [6.01, 8.5, 13.66], [4.01, 7.08, 13.66], [4.01, 5.67, 15.66], [6.01, 9.92, 15.66], [6.01, 8.5, 17.66], [4.01, 7.08, 17.66], [4.04, 5.66, 19.66], [-1.96, 4.34, 19.58], [6.08, 8.58, 21.53], [4.04, 7.26, 21.5], [4.03, 5.81, 23.4], [-1.77, 4.1, 23.61], [4.0, 10.91, 8.12], [-2.01, 9.75, 7.44], [-2.0, 8.52, 9.56], [4.01, 12.76, 9.67], [4.01, 11.32, 11.67], [-2.0, 9.89, 11.63], [-2.0, 8.5, 13.66], [4.01, 12.75, 13.66], [4.01, 11.33, 15.66], [-2.0, 9.92, 15.66], [-2.0, 8.5, 17.66], [4.01, 12.75, 17.66], [4.03, 11.38, 19.69], [-2.01, 9.99, 19.61], [-1.98, 8.53, 21.55], [4.09, 12.74, 21.72], [4.37, 11.22, 23.71], [-1.71, 9.64, 23.65], [-2.29, 13.88, 42.96], [-3.14, 8.08, 42.23], [1.58, 16.84, 41.88], [0.29, 14.94, 41.91], [-1.73, 15.68, 41.72], [-2.64, 12.65, 41.83], [1.42, 12.37, 41.33], [-4.35, 12.11, 41.9], [2.49, 15.18, 40.73], [-2.69, 13.66, 40.32], [1.17, 14.0, 40.73], [0.37, 10.43, 40.72], [-1.72, 11.22, 41.35], [-3.33, 9.54, 40.64], [1.46, 18.21, 40.24], [3.85, 13.09, 39.76], [0.34, 13.91, 39.21], [-0.01, 10.86, 38.67], [-1.51, 12.67, 38.49], [-2.83, 10.26, 38.39], [1.55, 18.29, 38.03], [-1.58, 16.47, 38.08], [2.48, 16.28, 37.8], [-1.91, 14.78, 37.69], [-3.56, 12.62, 37.43], [-0.05, 16.84, 37.35], [-3.95, 10.92, 37.17], [0.89, 14.78, 37.17], [2.6, 13.37, 36.96], [-4.05, 14.8, 36.83], [-0.22, 12.79, 36.64], [-5.78, 13.4, 36.06], [-3.93, 10.31, 35.55], [1.14, 14.72, 34.98], [3.32, 13.89, 34.79], [1.55, 11.88, 34.66], [-0.35, 13.0, 34.45], [1.67, 18.86, 34.44], [-2.6, 13.2, 34.27], [0.22, 17.89, 34.21], [-1.35, 15.75, 33.74], [-1.19, 10.98, 33.68], [-2.79, 14.77, 33.51], [-3.45, 11.19, 33.51], [-5.35, 12.32, 33.29], [0.9, 15.97, 33.17], [3.07, 15.14, 32.98], [0.13, 13.88, 32.4], [-3.37, 14.58, 31.89], [-3.58, 11.41, 31.32], [-5.09, 13.17, 31.12], [1.61, 16.48, 31.0], [3.32, 15.08, 30.78], [0.14, 13.28, 30.78], [-1.09, 16.8, 30.6], [-0.29, 11.6, 30.48], [-1.77, 9.36, 30.05], [1.71, 13.57, 30.06], [0.45, 17.18, 29.9], [-2.78, 15.34, 29.88], [-0.96, 14.08, 29.67], [-2.32, 11.51, 29.49], [-3.79, 13.31, 29.2], [-4.01, 10.08, 28.81], [0.42, 16.63, 28.25], [-2.43, 15.33, 27.6], [-0.34, 14.58, 27.55], [-1.64, 12.65, 27.38], [-3.8, 13.5, 27.02], [3.24, 15.51, 27.28], [-1.13, 10.05, 26.84], [1.81, 14.47, 27.19], [0.11, 12.07, 25.25], [-5.0, 11.49, 26.79], [-1.45, 11.55, 25.99], [0.94, 17.72, 26.42], [-3.84, 8.83, 26.22], [2.58, 12.9, 25.78], [-0.36, 16.09, 25.64], [-2.95, 12.04, 25.18], [3.05, 10.11, 42.96], [2.2, 4.3, 42.23], [-1.1, 7.39, 41.88], [-2.38, 5.49, 41.91], [3.61, 11.9, 41.72], [2.71, 8.87, 41.83], [-1.25, 2.93, 41.33], [0.99, 8.33, 41.9], [-0.18, 5.74, 40.73], [2.65, 9.88, 40.32], [-1.5, 4.55, 40.73], [5.71, 6.65, 40.72], [3.62, 7.45, 41.35], [2.01, 5.76, 40.64], [-1.22, 8.77, 40.24], [1.17, 3.65, 39.76], [5.68, 10.13, 39.21], [5.33, 7.08, 38.67], [3.83, 8.89, 38.49], [2.51, 6.48, 38.39], [-1.13, 8.84, 38.03], [3.76, 12.69, 38.08], [-0.19, 6.83, 37.8], [3.44, 11.01, 37.69], [1.79, 8.84, 37.43], [-2.72, 7.39, 37.35], [1.4, 7.14, 37.17], [-1.78, 5.34, 37.17], [-0.07, 3.93, 36.96], [1.29, 11.02, 36.83], [5.12, 9.01, 36.64], [-0.44, 9.62, 36.06], [1.41, 6.54, 35.55], [-1.53, 5.27, 34.98], [0.64, 4.44, 34.79], [-1.12, 2.43, 34.66], [4.99, 9.22, 34.45], [-1.01, 9.42, 34.44], [2.74, 9.43, 34.27], [-2.45, 8.44, 34.21], [4.0, 11.97, 33.74], [4.15, 7.21, 33.68], [2.55, 10.99, 33.51], [1.9, 7.41, 33.51], [-0.01, 8.54, 33.29], [-1.77, 6.52, 33.17], [0.4, 5.69, 32.98], [5.47, 10.1, 32.4], [1.97, 10.8, 31.89], [1.76, 7.63, 31.32], [0.25, 9.39, 31.12], [-1.06, 7.04, 31.0], [0.65, 5.63, 30.78], [5.49, 9.5, 30.78], [4.26, 13.02, 30.6], [5.08, 7.82, 30.5], [3.41, 5.64, 30.3], [-0.98, 4.18, 30.05], [-2.22, 7.66, 29.82], [2.62, 11.54, 29.81], [4.35, 10.17, 29.55], [3.02, 7.7, 29.43], [1.47, 9.58, 29.24], [1.1, 6.49, 28.78], [-2.34, 7.07, 28.19], [2.63, 11.52, 27.46], [4.94, 10.54, 27.33], [3.18, 8.79, 27.15], [1.2, 9.73, 27.08], [0.49, 6.17, 27.19], [4.23, 6.33, 27.62], [-1.0, 5.33, 26.74], [5.74, 8.43, 26.61], [0.31, 7.76, 26.46], [4.2, 7.57, 26.4], [-1.88, 7.91, 26.14], [1.54, 5.09, 26.38], [0.21, 3.22, 25.8], [4.57, 11.98, 25.34], [3.89, 6.64, 24.96], [0.38, 0.66, 42.96], [-0.47, 17.52, 42.23], [4.25, 3.62, 41.88], [-5.05, 18.71, 41.91], [0.94, 2.46, 41.72], [0.03, 22.1, 41.83], [-3.92, 16.15, 41.33], [6.33, 4.55, 41.9], [-2.85, 18.96, 40.73], [-0.02, 0.44, 40.32], [-4.17, 17.77, 40.73], [-4.97, 14.21, 40.72], [-7.07, 15.0, 41.35], [-0.66, 18.98, 40.64], [4.13, 4.99, 40.24], [-1.5, 16.87, 39.76], [-5.01, 17.69, 39.21], [-5.36, 14.63, 38.67], [-6.85, 16.45, 38.49], [-0.16, 19.71, 38.39], [4.22, 5.06, 38.03], [1.09, 3.24, 38.08], [-2.86, 20.05, 37.8], [0.77, 1.56, 37.69], [7.13, 5.06, 37.43], [2.62, 3.61, 37.35], [-1.28, 20.36, 37.17], [-4.45, 18.56, 37.17], [-2.75, 17.15, 36.96], [6.63, 7.25, 36.83], [-5.56, 16.56, 36.64], [4.91, 5.84, 36.06], [-1.26, 19.76, 35.55], [-4.2, 18.5, 34.98], [-2.03, 17.67, 34.79], [-3.79, 15.65, 34.66], [-5.7, 16.78, 34.45], [4.34, 5.64, 34.44], [-7.95, 16.98, 34.27], [2.89, 4.67, 34.21], [1.32, 2.52, 33.74], [-6.54, 14.76, 33.68], [-0.12, 1.55, 33.51], [-0.78, 20.64, 33.51], [5.34, 4.76, 33.29], [3.57, 2.74, 33.17], [-2.27, 18.91, 32.98], [-5.22, 17.65, 32.4], [7.32, 7.02, 31.89], [-0.91, 20.86, 31.32], [5.59, 5.61, 31.12], [4.28, 3.26, 31.0], [-2.02, 18.86, 30.78], [-5.2, 17.05, 30.78], [1.59, 3.58, 30.6], [-5.49, 15.34, 30.45], [0.93, 18.85, 30.11], [-3.66, 17.4, 30.02], [3.12, 3.96, 29.89], [-0.04, 2.15, 29.89], [-6.4, 17.67, 29.69], [0.36, 21.12, 29.52], [6.91, 5.81, 29.34], [-1.19, 19.6, 28.81], [3.2, 3.39, 28.29], [0.26, 2.13, 27.73], [-5.55, 18.3, 27.55], [-7.3, 16.23, 27.21], [6.75, 6.19, 27.15], [-1.92, 19.63, 27.24], [-5.92, 13.93, 26.49], [-3.31, 18.55, 27.19], [-4.72, 16.4, 26.37], [5.72, 4.24, 26.81], [-6.24, 15.58, 25.96], [3.51, 4.3, 26.24], [-0.98, 18.67, 26.1], [-2.54, 16.86, 26.09], [2.29, 2.51, 25.87], [-0.42, 1.13, 25.12]], "relaxed_positions_A": [[-4.01, 10.91, 8.12], [-2.01, 15.41, 7.44], [-2.0, 14.18, 9.56], [-4.01, 12.76, 9.67], [-4.01, 11.32, 11.67], [-2.0, 15.56, 11.63], [-2.0, 14.17, 13.66], [-4.01, 12.75, 13.66], [-4.01, 11.33, 15.66], [-2.0, 15.58, 15.66], [-2.0, 14.17, 17.66], [-4.01, 12.75, 17.66], [-4.06, 11.32, 19.67], [-2.03, 15.56, 19.67], [-2.12, 14.05, 21.6], [-4.07, 12.58, 21.79], [-3.66, 11.11, 23.78], [-2.49, 15.22, 23.72], [-4.01, 16.57, 8.12], [-2.01, 21.08, 7.44], [-2.0, 19.85, 9.56], [-4.01, 18.43, 9.67], [-4.01, 16.99, 11.67], [-2.0, 21.22, 11.63], [-2.0, 19.84, 13.66], [-4.01, 18.42, 13.66], [-4.01, 17.0, 15.66], [-2.0, 21.25, 15.66], [-2.0, 19.84, 17.66], [-4.01, 18.42, 17.66], [-4.06, 16.94, 19.63], [-1.99, 21.2, 19.69], [-1.98, 19.84, 21.77], [-4.04, 18.49, 21.55], [-4.27, 16.67, 23.03], [5.8, 4.18, 23.74], [-0.0, 22.24, 8.12], [2.0, 4.08, 7.44], [2.0, 2.85, 9.56], [-0.0, 1.43, 9.67], [0.0, 22.65, 11.67], [2.0, 4.22, 11.63], [2.0, 2.83, 13.66], [0.0, 1.42, 13.66], [0.0, 0.0, 15.66], [2.0, 4.25, 15.66], [2.0, 2.83, 17.66], [0.0, 1.42, 17.66], [-0.0, 22.62, 19.66], [2.03, 4.26, 19.61], [1.94, 2.86, 21.61], [-0.03, 1.42, 21.59], [7.53, 5.88, 23.69], [2.04, 4.35, 23.46], [-0.0, 5.24, 8.12], [2.0, 9.75, 7.44], [2.0, 8.52, 9.56], [-0.0, 7.09, 9.67], [0.0, 5.65, 11.67], [2.0, 9.89, 11.63], [2.0, 8.5, 13.66], [0.0, 7.08, 13.66], [0.0, 5.67, 15.66], [2.0, 9.92, 15.66], [2.0, 8.5, 17.66], [0.0, 7.08, 17.66], [0.07, 5.69, 19.62], [2.01, 9.98, 19.67], [2.1, 8.7, 21.77], [0.09, 7.29, 21.5], [0.04, 5.43, 22.95], [2.23, 9.95, 23.93], [-0.0, 10.91, 8.12], [2.0, 15.41, 7.44], [2.0, 14.18, 9.56], [-0.0, 12.76, 9.67], [0.0, 11.32, 11.67], [2.0, 15.56, 11.63], [2.0, 14.17, 13.66], [0.0, 12.75, 13.66], [0.0, 11.33, 15.66], [2.0, 15.58, 15.66], [2.0, 14.17, 17.66], [0.0, 12.75, 17.66], [0.01, 11.39, 19.69], [1.97, 15.57, 19.67], [2.09, 14.21, 21.71], [0.02, 12.82, 21.72], [0.2, 11.25, 23.6], [2.18, 15.38, 23.84], [-0.0, 16.57, 8.12], [-6.01, 15.41, 7.44], [-6.01, 14.18, 9.56], [-0.0, 18.43, 9.67], [0.0, 16.99, 11.67], [-6.01, 15.56, 11.63], [-6.01, 14.17, 13.66], [0.0, 18.42, 13.66], [0.0, 17.0, 15.66], [-6.01, 15.58, 15.66], [-6.01, 14.17, 17.66], [0.0, 18.42, 17.66], [-0.03, 17.01, 19.75], [-6.04, 15.46, 19.8], [-6.17, 13.9, 21.82], [-0.14, 18.14, 21.99], [-0.17, 16.12, 23.85], [-6.45, 15.75, 23.57], [4.0, 5.24, 8.12], [6.01, 9.75, 7.44], [6.01, 8.52, 9.56], [4.01, 7.09, 9.67], [4.01, 5.65, 11.67], [6.01, 9.89, 11.63], [6.01, 8.5, 13.66], [4.01, 7.08, 13.66], [4.01, 5.67, 15.66], [6.01, 9.92, 15.66], [6.01, 8.5, 17.66], [4.01, 7.08, 17.66], [4.04, 5.67, 19.66], [-1.97, 4.34, 19.58], [6.08, 8.58, 21.53], [4.04, 7.26, 21.52], [4.01, 5.8, 23.42], [-1.79, 4.09, 23.63], [4.0, 10.91, 8.12], [-2.01, 9.75, 7.44], [-2.0, 8.52, 9.56], [4.01, 12.76, 9.67], [4.01, 11.32, 11.67], [-2.0, 9.89, 11.63], [-2.0, 8.5, 13.66], [4.01, 12.75, 13.66], [4.01, 11.33, 15.66], [-2.0, 9.92, 15.66], [-2.0, 8.5, 17.66], [4.01, 12.75, 17.66], [4.02, 11.38, 19.69], [-2.01, 9.99, 19.61], [-1.99, 8.53, 21.55], [4.08, 12.74, 21.75], [4.36, 11.22, 23.72], [-1.71, 9.66, 23.65], [-2.28, 13.88, 42.97], [-3.14, 8.07, 42.24], [1.58, 16.83, 41.89], [0.3, 14.93, 41.92], [-1.72, 15.67, 41.74], [-2.63, 12.64, 41.84], [1.43, 12.37, 41.34], [-4.34, 12.1, 41.91], [2.5, 15.18, 40.74], [-2.68, 13.65, 40.33], [1.18, 13.99, 40.74], [0.38, 10.43, 40.73], [-1.72, 11.22, 41.36], [-3.32, 9.53, 40.65], [1.46, 18.21, 40.25], [3.85, 13.09, 39.77], [0.34, 13.9, 39.22], [-0.0, 10.85, 38.68], [-1.5, 12.66, 38.5], [-2.82, 10.26, 38.4], [1.55, 18.28, 38.04], [-1.58, 16.46, 38.1], [2.49, 16.27, 37.81], [-1.9, 14.78, 37.7], [-3.55, 12.61, 37.44], [-0.04, 16.83, 37.36], [-3.94, 10.91, 37.18], [0.9, 14.77, 37.18], [2.61, 13.37, 36.97], [-4.05, 14.8, 36.84], [-0.21, 12.78, 36.65], [-5.77, 13.39, 36.07], [-3.92, 10.31, 35.56], [1.15, 14.71, 34.99], [3.32, 13.88, 34.8], [1.56, 11.87, 34.67], [-0.34, 12.99, 34.46], [1.67, 18.86, 34.45], [-2.59, 13.2, 34.28], [0.23, 17.88, 34.22], [-1.34, 15.74, 33.75], [-1.19, 10.98, 33.69], [-2.78, 14.77, 33.52], [-3.44, 11.18, 33.52], [-5.34, 12.31, 33.3], [0.91, 15.96, 33.18], [3.08, 15.13, 32.99], [0.14, 13.87, 32.41], [-3.36, 14.57, 31.91], [-3.57, 11.4, 31.33], [-5.08, 13.16, 31.14], [1.62, 16.48, 31.01], [3.33, 15.07, 30.79], [0.15, 13.27, 30.79], [-1.08, 16.8, 30.61], [-0.29, 11.59, 30.51], [-1.75, 9.35, 30.06], [1.72, 13.56, 30.09], [0.46, 17.17, 29.9], [-2.76, 15.33, 29.88], [-0.96, 14.06, 29.67], [-2.31, 11.51, 29.5], [-3.78, 13.31, 29.22], [-3.98, 10.06, 28.83], [0.42, 16.61, 28.26], [-2.43, 15.31, 27.62], [-0.34, 14.56, 27.54], [-1.65, 12.63, 27.39], [-3.8, 13.5, 27.03], [3.26, 15.51, 27.3], [-1.13, 10.05, 26.85], [1.82, 14.48, 27.2], [0.1, 12.09, 25.26], [-4.98, 11.5, 26.84], [-1.46, 11.54, 25.99], [0.96, 17.7, 26.42], [-3.84, 8.84, 26.23], [2.59, 12.92, 25.79], [-0.37, 16.07, 25.65], [-2.97, 12.05, 25.19], [3.06, 10.1, 42.97], [2.21, 4.29, 42.24], [-1.09, 7.39, 41.89], [-2.37, 5.48, 41.92], [3.62, 11.9, 41.74], [2.71, 8.87, 41.84], [-1.24, 2.92, 41.34], [1.0, 8.32, 41.91], [-0.17, 5.73, 40.74], [2.66, 9.88, 40.33], [-1.49, 4.54, 40.74], [5.72, 6.65, 40.73], [3.63, 7.44, 41.36], [2.02, 5.75, 40.65], [-1.21, 8.76, 40.25], [1.18, 3.64, 39.77], [5.69, 10.12, 39.22], [5.34, 7.07, 38.68], [3.84, 8.89, 38.5], [2.52, 6.48, 38.4], [-1.12, 8.83, 38.04], [3.77, 12.68, 38.1], [-0.18, 6.82, 37.81], [3.45, 11.0, 37.7], [1.8, 8.83, 37.44], [-2.71, 7.39, 37.36], [1.4, 7.13, 37.18], [-1.77, 5.33, 37.18], [-0.07, 3.92, 36.97], [1.3, 11.02, 36.84], [5.13, 9.0, 36.65], [-0.43, 9.61, 36.07], [1.42, 6.53, 35.56], [-1.52, 5.27, 34.99], [0.65, 4.44, 34.8], [-1.11, 2.42, 34.67], [5.0, 9.21, 34.46], [-1.0, 9.41, 34.45], [2.75, 9.42, 34.28], [-2.44, 8.44, 34.22], [4.0, 11.96, 33.75], [4.16, 7.2, 33.69], [2.56, 10.99, 33.52], [1.9, 7.41, 33.52], [0.0, 8.53, 33.3], [-1.77, 6.52, 33.18], [0.41, 5.68, 32.99], [5.48, 10.09, 32.41], [1.98, 10.79, 31.91], [1.77, 7.63, 31.33], [0.26, 9.39, 31.14], [-1.05, 7.03, 31.01], [0.66, 5.63, 30.79], [5.49, 9.49, 30.79], [4.27, 13.02, 30.61], [5.07, 7.81, 30.54], [3.42, 5.63, 30.32], [-0.97, 4.17, 30.08], [-2.21, 7.65, 29.83], [2.64, 11.53, 29.81], [4.36, 10.15, 29.55], [3.03, 7.7, 29.44], [1.48, 9.58, 29.26], [1.09, 6.51, 28.8], [-2.34, 7.07, 28.2], [2.63, 11.52, 27.48], [4.94, 10.54, 27.33], [3.17, 8.78, 27.15], [1.19, 9.73, 27.11], [0.5, 6.17, 27.2], [4.24, 6.34, 27.66], [-1.0, 5.33, 26.76], [5.73, 8.44, 26.63], [0.32, 7.76, 26.46], [4.2, 7.57, 26.41], [-1.88, 7.91, 26.14], [1.55, 5.08, 26.41], [0.21, 3.22, 25.83], [4.57, 11.98, 25.35], [3.9, 6.6, 25.0], [0.39, 0.66, 42.97], [-0.46, 17.52, 42.24], [4.26, 3.61, 41.89], [-5.04, 18.71, 41.92], [0.95, 2.45, 41.74], [0.04, 22.09, 41.84], [-3.92, 16.15, 41.34], [6.34, 4.55, 41.91], [-2.84, 18.95, 40.74], [-0.01, 0.43, 40.33], [-4.16, 17.77, 40.74], [-4.96, 14.2, 40.73], [-7.06, 15.0, 41.36], [-0.65, 18.97, 40.65], [4.14, 4.98, 40.25], [-1.49, 16.86, 39.77], [-5.0, 17.68, 39.22], [-5.35, 14.63, 38.68], [-6.85, 16.44, 38.5], [-0.15, 19.7, 38.4], [4.23, 5.06, 38.04], [1.1, 3.24, 38.1], [-2.86, 20.05, 37.81], [0.77, 1.55, 37.7], [7.14, 5.05, 37.44], [2.63, 3.61, 37.36], [-1.27, 20.35, 37.18], [-4.45, 18.55, 37.18], [-2.74, 17.15, 36.97], [6.64, 7.24, 36.84], [-5.56, 16.56, 36.65], [4.92, 5.84, 36.07], [-1.25, 19.75, 35.56], [-4.2, 18.49, 34.99], [-2.02, 17.66, 34.8], [-3.78, 15.65, 34.67], [-5.69, 16.77, 34.46], [4.35, 5.63, 34.45], [-7.94, 16.98, 34.28], [2.9, 4.66, 34.22], [1.33, 2.52, 33.75], [-6.53, 14.76, 33.69], [-0.11, 1.54, 33.52], [-0.77, 20.63, 33.52], [5.35, 4.75, 33.3], [3.58, 2.74, 33.18], [-2.26, 18.91, 32.99], [-5.21, 17.65, 32.41], [7.33, 7.01, 31.91], [-0.9, 20.85, 31.33], [5.6, 5.61, 31.14], [4.29, 3.25, 31.01], [-2.01, 18.85, 30.79], [-5.19, 17.05, 30.79], [1.59, 3.57, 30.61], [-5.5, 15.34, 30.48], [0.95, 18.84, 30.09], [-3.64, 17.38, 30.05], [3.13, 3.95, 29.9], [-0.02, 2.14, 29.89], [-6.39, 17.67, 29.69], [0.37, 21.11, 29.53], [6.91, 5.81, 29.35], [-1.19, 19.62, 28.83], [3.2, 3.38, 28.3], [0.27, 2.12, 27.74], [-5.55, 18.29, 27.55], [-7.28, 16.22, 27.24], [6.76, 6.19, 27.16], [-1.91, 19.62, 27.26], [-5.91, 13.92, 26.49], [-3.3, 18.55, 27.21], [-4.72, 16.41, 26.35], [5.74, 4.23, 26.81], [-6.23, 15.57, 25.96], [3.52, 4.3, 26.27], [-0.95, 18.66, 26.15], [-2.52, 16.87, 26.12], [2.3, 2.51, 25.88], [-0.42, 1.12, 25.14]], "largest_force_eV_per_A": 0.044}, "notes_on_the_results": {"warnings": ["The joined cell has rearranged, moving an atom of O in Y₂GeO₅ by 3.4 Å, and another search could end elsewhere.", "The crystals have begun to react or mix, and the values include that. These atoms have lost at least half of their shortest bonds to their own crystal, and are bonded to the other: 1 O of Y₂GeO₅ (from Ge to Al)."]}, "run_times": ["structure search with the learned potential PET-MAD and D3 (384 atoms): 1,798 s on 16 vCPUs (AMD EPYC).", "r²SCAN+rVV10 potentials and edges of a bulk crystal in our DFT code, 2 runs (2 to 32 atoms): 4 to 24 s each on 16 vCPUs (AMD EPYC, Intel Xeon).", "HSE06 band edges of a bulk crystal in our DFT code (2 atoms): 6 s on 16 vCPUs (AMD EPYC).", "HSE06 band edges of a bulk crystal in our DFT code (32 atoms): 8 s on 60 vCPUs (AMD EPYC).", "r²SCAN+rVV10 relaxation of a slab in our DFT code (384 atoms): 1,101 s on 60 vCPUs (Intel Xeon).", "r²SCAN+rVV10 single point of a slab in our DFT code (384 atoms): 808 s on 60 vCPUs (Intel Xeon).", "r²SCAN+rVV10 relaxation of a slab in our DFT code, 2 runs (144 to 240 atoms): 124 to 481 s each on 16 vCPUs (Intel Xeon).", "r²SCAN+rVV10 single point of a slab in our DFT code, 2 runs (144 to 240 atoms): 124 to 332 s each on 16 vCPUs (Intel Xeon)."]}